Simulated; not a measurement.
{"reaction": "Sn(CH3)Cl + Al(CH3)3 → Sn(CH3)2 + Al(CH3)2Cl", "what": "Exchange of ligands in the gas: Cl on Sn changes places with CH3 on the Al of Al(CH3)3.", "about": "One reaction of two uncharged molecules in the gas. The first is a precursor for atomic layer or chemical vapour deposition, a fragment of one or the product of its earlier exchanges, and the other a co-reactant, etchant, by-product or radical that it may meet. Such reactions run where doses overlap, and are only analogues of those on a surface. The reaction was listed by rule, so the same pair may react faster in another way, and its molecules may never have been made. Each is taken as a monomer, though some, such as BH3 and many of Al's, dimerise. Formulas show which atoms are joined, and no multiple bonds.", "method": {"program": "PySCF 2.15.1, in Gaussian basis sets with density fitting. Elements beyond Kr have scalar-relativistic core potentials, and lighter ones no relativity.", "search": "The learned potential OrbMol-v2 searched each molecule's shapes, conformers and spins. It sought the path from random guesses with the bonds half made, and by drawing the free molecules together, and followed each saddle down on both sides. Isomers of one complex are taken to interconvert freely.", "structures": "The lowest few forms of each molecule and the lowest path's saddles were relaxed in ωB97X-D3(BJ), in def2-TZVP with def2-SVP on C and H. So were that path's intermediates, and the reactants' complex and the deepest one where the potential binds them by over 34 kJ/mol, in one whole spin. That functional also gave the harmonic vibrations (by finite differences), the dipoles, the Mayer bond orders and the Hirshfeld charges, whose free atoms are spherical, spin-restricted Hartree–Fock ones.", "energies": "Single points on those structures in def2-TZVPD, with no counterpoise correction. ωB97M-V is the main method, and each molecule has the spin that is lowest in it. Open shells are unrestricted, and so is a singlet saddle, pair's complex or molecule with a partly filled d shell, where ωB97X-D3(BJ) finds that lower. Those states were tested for stability only in that functional, from which the others start. The d⁰ molecules of Cr, Ru and Os were tested too, unless a doubt says otherwise, but are taken as open shells only where all four functionals prefer that by 8 kJ/mol or more, since exact exchange favours it. Other singlet molecules are restricted and untested. r²SCAN has no exact exchange, and usually puts barriers too low. Spin–orbit coupling is left out, but for the levels of free O, OH and halogen atoms, which are from separate first-order PBE0 runs in our DFT code.", "CCSD(T)": "On restricted Hartree–Fock orbitals with a frozen core, in def2-TZVPP, plus MP2's change on going to def2-QZVPP. It isn't extrapolated to a complete basis. Transition metals' outer s and p shells, and the d shells of Ga to Br and In to I, are correlated in these valence bases with no counterpoise correction, which overbinds their saddles and complexes (by up to 26 kJ/mol, or 39%, in a few tests in MP2).", "thermal_terms": "Ideal gases at 1 bar, of rigid rotors with unscaled harmonic vibrations, each in one conformer. The entropy of modes under about 100 cm⁻¹ is damped by Grimme's formula. All the methods share these terms.", "rates": "Transition-state theory from the free reactants over each saddle, with Eckart's tunnelling. That is in series with their meeting, as hard spheres 5 Å across, and with the products' parting, by detailed balance with such a meeting (or for a single product, with its falling apart at kT/h). They're forward rates, in the limit of high pressure, with any complex in a steady state. An error of 10 kJ/mol changes one eightfold at 300 °C. The shared entropies' error can be tenfold too, and isn't in the spread."}, "known_errors": ["Against measurements on small molecules, ωB97M-V missed three of our five marks. Its reaction enthalpies are off by 7 kJ/mol on average (8%) in 27 cases with no transition metal, which passed, and by 20 (24%) in 14 with one, which missed. Its 16 rates of abstraction are off threefold on average, which passed. Its 12 other rates are off twentyfold, and their changes between like cases by 106%, which missed. The worst are its only two of transition metals: Ti(NMe2)4 with NH3 is ten million times too slow, for no known reason, and Fe(CO)4 with H2, which changes spin, 20,000 times too fast. Its 20 activation energies are off by 7 kJ/mol (42%), which missed. In that order CCSD(T), which lacks that Ti case, is off by 6%, 16%, elevenfold, eightfold and 21%. Four more cases have no calculated rate. Nearly all the rates are of silanes and germanes, and none is of Mo, W, Ru, Rh or Ir, nor of an exchange between centres, a silylation, an addition to an oxo or a transfer of O.", "In 47 random cases with a rate, most of them small, a separate search from other random starts gave one over ten times higher in 1 (2%), by 300,000 times, and over ten times lower in 2.", "DFT refines only the potential's lowest saddle for a stage, unless that fails. "], "molecules": {"Sn(CH3)Cl": {"spin": "singlet", "reacting_bonds": ["Sn–Cl 2.37 Å, order 0.95"], "charges_e": ["Sn +0.42"], "dipole_D": 2.99, "symmetry_number": 1}, "Al(CH3)3": {"spin": "singlet", "reacting_bonds": ["Al–C 1.96 Å, order 1.05"], "dipole_D": 0.01, "symmetry_number": 6}, "Sn(CH3)2": {"spin": "singlet", "reacting_bonds": ["Sn–C 2.17 Å, order 1.02"], "charges_e": ["Sn +0.34"], "dipole_D": 0.45, "symmetry_number": 2}, "Al(CH3)2Cl": {"spin": "singlet", "reacting_bonds": ["Al–Cl 2.11 Å, order 1.14"], "charges_e": ["Al +0.58"], "dipole_D": 2.18, "symmetry_number": 2}}, "reaction_enthalpy_at_298_K_kJ_mol": {"ωB97M-V": -8.8, "PW6B95-D3(BJ)": -4.9, "PBE0-D3(BJ)": -6.9, "r²SCAN-D4": -6.5, "CCSD(T)": -14.4, "range": "9.5 kJ/mol, 114% of their mean size", "signs": "agree"}, "of_which_zero_point_kJ_mol": 1.5, "reaction_entropy_at_298_K_J_mol_K": 1.9, "ωB97M-V_reaction_free_energy_at_1_bar_kJ_mol": {"100 °C": -9.5, "200 °C": -9.7, "300 °C": -9.8, "400 °C": -10.0}, "paths": [{"whole_spin": "singlet", "tries": 64, "path": "The lowest found. A lower one may exist.", "stages": [{"no_barrier": "On the potential the free reactants can fall together into an intermediate with both the old and the new bonds with no barrier. ωB97X-D3(BJ) single points at 23 places on that approach, from +2 to -112 kJ/mol over those molecules in their lowest spins, show none over 4 kJ/mol, though one between two of them wouldn't show, and that functional and basis tend to bind more than ωB97M-V does."}, {"no_barrier": "On the potential the free products can fall together into an intermediate with both the old and the new bonds with no barrier. ωB97X-D3(BJ) single points at 18 places on that approach, from +2 to -103 kJ/mol over those molecules in their lowest spins, show none over 4 kJ/mol, though one between two of them wouldn't show, and that functional and basis tend to bind more than ωB97M-V does."}], "lowest_complexes_found": [{"what": "an intermediate with both the old and the new bonds", "enthalpy_over_the_free_reactants_at_298_K_kJ_mol": {"ωB97M-V": -88.8, "PW6B95-D3(BJ)": -90.3, "PBE0-D3(BJ)": -91.9, "r²SCAN-D4": -95.2, "range": "6.4 kJ/mol, 7% of their mean size", "signs": "agree"}, "entropy_at_298_K_J_mol_K": -180.6, "parting": ["Sn–Cl 2.60 Å, order 0.48", "Al–C 2.12 Å, order 0.60"], "forming": ["Sn–C 2.45 Å, order 0.53", "Al–Cl 2.28 Å, order 0.65"], "charge_on_the_first_reactants_atoms_e": 0.05}, {"what": "the reactants' complex", "enthalpy_over_the_free_reactants_at_298_K_kJ_mol": {"ωB97M-V": -35.5, "PW6B95-D3(BJ)": -39.8, "PBE0-D3(BJ)": -47.0, "r²SCAN-D4": -50.1, "range": "14.6 kJ/mol, 34% of their mean size", "signs": "agree"}, "entropy_at_298_K_J_mol_K": -160.6, "parting": ["Sn–Cl 2.36 Å, order 0.94", "Al–C 2.04 Å, order 0.81"], "forming": ["Sn–C 2.75 Å, order 0.29", "Al–Cl 4.21 Å, order 0.00"], "other_bonds_between_the_two": ["Sn–Al 2.71 Å, order 0.45"], "charge_on_the_first_reactants_atoms_e": 0.04}]}], "rates": {"no_saddle": "The methods enter only by the reaction's free energy, so their agreement says nothing of the rate's error.", "°C": [100, 200, 300, 400], "log10_rate_constant_cm3_per_molecule_and_s": {"ωB97M-V": [-9.5, -9.5, -9.5, -9.5], "PW6B95-D3(BJ)": [-9.6, -9.6, -9.5, -9.5], "PBE0-D3(BJ)": [-9.5, -9.5, -9.5, -9.5], "r²SCAN-D4": [-9.6, -9.5, -9.5, -9.5], "CCSD(T)": [-9.5, -9.5, -9.4, -9.4], "range": [0.1, 0.1, 0.1, 0.1]}, "ωB97M-V_log10_chance_per_collision": [0.0, 0.0, -0.1, -0.1], "ωB97M-V_limited_at_300_°C_by": "the reactants' meeting, so this is only a ceiling, and the need to line up can make the real rate far lower"}, "run_times": ["search over shapes, conformers and spins, with the learned potential OrbMol-v2, 4 runs (6 to 13 atoms): 16 to 28 s each on 4 vCPUs (AMD EPYC).", "ωB97X-D3(BJ) relaxations and vibrations, and single points in four functionals, in PySCF, 4 runs (6 to 13 atoms): 90 to 320 s each on 4 vCPUs (AMD EPYC).", "search for a reaction's path, with the learned potential OrbMol-v2 (19 atoms): 769 s on 16 vCPUs (AMD EPYC).", "ωB97X-D3(BJ) single points along a path, in PySCF, 2 runs (19 atoms): 280 to 374 s each on 8 vCPUs (AMD EPYC).", "ωB97X-D3(BJ) relaxation of a complex, its vibrations, and single points in four functionals, in PySCF, 2 runs (19 atoms): 939 to 1,413 s each on 8 vCPUs (AMD EPYC).", "CCSD(T) in a triple-zeta basis, and MP2 in that and a quadruple-zeta one, in PySCF (6 atoms): 110 s on 4 vCPUs (AMD EPYC).", "CCSD(T) in a triple-zeta basis, and MP2 in that and a quadruple-zeta one, in PySCF, 3 runs (9 to 13 atoms): 167 to 398 s each on 8 vCPUs (AMD EPYC)."]}